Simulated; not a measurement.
{"series": "Pairs of Si on a site of Al with a defect on a site of O in α-Al2O3, at the charge -2", "what_changes": "the partner", "about": "These values are gathered from the members' own records, and the series may have further members that aren't given here. A pair of members is compared in the methods that have both. The methods disagree on it if two put it in opposite orders, each by more than any stated margin, and it's otherwise too close to tell if one is within that margin. Signs are counted likewise. A percentage is null where the mean size is within the margin. Agreement between methods doesn't show that they're right.", "quantities": [{"quantity": "the relaxation volume with the Fermi level tied to the valence band's edge, in Å³", "methods_and_checks": ["Plane-wave PAW DFT, from supercells' stresses, with each method on its own lattice. Against measurements, and as a share of their mean size, HSE06 missed the volumes of 12 dopants in Si, Ge, GaAs and diamond by 20% on average, the pressure shifts of 16 levels in Si, Ge, GaAs and InP by 19%, and the traceless dipoles of 6 defects in Si and diamond by 26%, with every clear sign right. Most of those levels' shifts are largely the band's own. No other host was checked, and so no oxide or nitride."], "members": [{"member": "N on a site of O", "HSE06": 12.4, "DD-r²SCAN": 12.1, "r²SCAN": 12.3}, {"member": "a vacancy of O", "HSE06": 12.7, "DD-r²SCAN": 12.4, "r²SCAN": 12.6}], "agreement": {"margin": 0.7, "all methods": {"on_each_member's_sign": {"agree": 2, "disagree": 0}, "on_each_pair's_order": {"agree": 0, "disagree": 0, "too_close_to_tell": 1}}, "DD-r²SCAN against HSE06": {"on_each_member's_sign": {"agree": 2, "disagree": 0}, "on_each_pair's_order": {"agree": 0, "disagree": 0, "too_close_to_tell": 1}, "mean_difference": -0.3, "mean_absolute_difference_as_percent_of_the_mean_size": 2.4, "mean_absolute_difference_in_changes_between_members_as_percent_of_their_mean_size": null}, "r²SCAN against HSE06": {"on_each_member's_sign": {"agree": 2, "disagree": 0}, "on_each_pair's_order": {"agree": 0, "disagree": 0, "too_close_to_tell": 1}, "mean_difference": -0.1, "mean_absolute_difference_as_percent_of_the_mean_size": 0.8, "mean_absolute_difference_in_changes_between_members_as_percent_of_their_mean_size": null}}}]}